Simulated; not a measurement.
{"material": "P3₁21 GeO₂(10-11) on I23 Bi₁₂GeO₂₀(100)", "family": "junctions of semiconductors and insulators", "design": {"substrate": "Bi12GeO20", "film": "GeO2 P3_121", "fit": 1}, "method": "One abrupt interface between two stoichiometric slabs in vacuum, at 0 K, with the film strained to the substrate. Indices are on the axes of each space group's standard setting. Each crystal was relaxed beforehand in r²SCAN+rVV10 in VASP. The learned potential PET-MAD ranked its faces and endings, and with D3 chose the arrangement, and but for magnetic metals and some other magnets set the film's thinning and inner displacements and each slab's far face, which DFT holds as they are. r²SCAN+rVV10 in our DFT code (PAW, 480 eV, dipole correction) relaxed up to 6 Å on each side of the interface, and the same atoms of each slab alone, for up to three pairs of endings. The values are those of the pair with the highest work of separation less the cost of its two cuts, which is the potential's less what the bare slabs gain in DFT. That pair's bare film is then compared, by its shape, with a table, made once beforehand, of the substrates that this library's calculations relaxed for the same cut of its face. Here the most like of them lies clearly above the lowest in a cell that tiles this one, of those with no more paired anions. So the film is also started from that lowest slab, strained to fit, and relaxed and run in the same way as the search's. It ends 0.42 J/m² lower, so the work of separation, the film's bare levels and the dipole are that film's. The field that carries the film's band edges to the interface in the joined cell is still fitted with the search's own film. Band edges are those of the unstrained bulk crystals in HSE06, plus any spin–orbit shift, lined up by the atoms' potentials in each slab's middle, and followed to the interface along any field there. The spin–orbit shifts of Bi₁₂GeO₂₀ are HSE06's own, on that build. They're how far the whole zone's edges move, against the mean potential, when the coupling is turned on. The spin–orbit shifts of GeO₂ are from r²SCAN in VASP. A bare slab's levels follow its field only until a band edge reaches the Fermi level, but the dipole follows it all the way, as the joined cell's levels do.", "check_against_measurements": {"summary": "The valence offsets were compared with published measurements on 103 pairs, whatever face was measured, and the conduction offsets on 40, many of them derived from measured gaps. They were 0.91 and 0.93 eV off (root mean square). Half of the valence offsets were within 0.38 eV, but 19 missed by over 1 eV, and the worst by 3.9 eV. Sorted afterwards, those with a face that is said to be made neutral by a partly filled plane, or with a warning of a field, did no better than predicting no change, and those with a gap of over 6 eV were about 1.2 eV off. The work and the dipole are unchecked. About a fifth of the library was added after this comparison: most of its magnets, ordered alloys and semimetals, every crystal of over 24 atoms, and those with Pr, Nd or a noble gas.", "properties": {"valence offset": {"bar": "missed, with a mean error in a change of 0.92 eV, against a bar of 0.35 and 1.76 for predicting no change", "least_change_taken_as_resolved": "0.95 eV"}, "conduction offset": {"bar": "missed, with a mean error in a change of 0.70 eV, against a bar of 0.35 and 1.42 for predicting no change", "least_change_taken_as_resolved": "0.95 eV"}}}, "warnings": ["Only those faces of Bi₁₂GeO₂₀ that have small cells were tried, so it may have one of lower energy.", "Nothing tests how far the two crystals would react in time, or whether this interface could be grown. Other faces, endings or oxygen contents can give very different values."], "caution": "Some of these results are doubtful; see the notes after them.", "substrate": {"formula": "Bi12GeO20", "space_group": "I23", "lattice_lengths_A": [10.113, 10.113, 10.113], "face": "(100)", "cells_in_the_ending": 1, "outer_planes_before_relaxing": "O₂, Bi₂GeO₄ at 1.0 Å, Bi₂ at 1.2 Å, O₂ at 2.0 Å", "on_the_relaxed_bare_face": "each element's outermost atom lies at a depth of 0.0 Å for O, 0.8 Å for Bi and 0.8 Å for Ge", "hse06_gap_eV": 3.22, "r2scan_rvv10_gap_without_spin_orbit_coupling_eV": 2.82, "spin_orbit_coupling_included": true, "bare_ionisation_energy_eV": 6.68, "bare_electron_affinity_eV": 3.46}, "film": {"formula": "GeO2", "space_group": "P3_121", "lattice_lengths_A": [4.927, 4.927, 5.651], "face": "(10-11)", "cells_in_the_ending": 1, "outer_planes_before_relaxing": "O, GeO at 0.9 Å, GeO₂ at 1.3 Å, GeO at 1.8 Å", "on_the_relaxed_bare_face": "each element's outermost atom lies at a depth of 0.0 Å for O and 1.1 Å for Ge", "note": "The lattice lengths are the unstrained crystal's, and the bare levels the strained film's.", "hse06_gap_eV": 5.43, "r2scan_rvv10_gap_without_spin_orbit_coupling_eV": 4.14, "spin_orbit_coupling_included": true, "bare_ionisation_energy_eV": 9.46, "bare_electron_affinity_eV": 4.03}, "fit": "3 cells of GeO₂(10-11) on 1 of Bi₁₂GeO₂₀(100), with [01-1-1] along [001], in 102.3 Å² and 294 atoms; the film is strained by +1.0% and −3.2% in the plane and +0.5% along its normal", "values": {"valence_offset_eV": -1.8, "conduction_offset_eV": 0.41, "work_of_separation_J_per_m2": 1.11, "shortest_distance_across_A": 1.73, "interface_dipole_eV": 1.03, "alignment": "straddling (type I), with the lower conduction edge in Bi₁₂GeO₂₀ and the higher valence edge in Bi₁₂GeO₂₀"}, "standard_errors": {"valence_offset_eV": 0.04, "conduction_offset_eV": 0.04, "work_of_separation_J_per_m2": 0.01, "shortest_distance_across_A": 0.01, "interface_dipole_eV": 0.56}, "definitions": {"valence_offset_eV": "The film's valence edge less the substrate's.", "conduction_offset_eV": "The film's conduction edge less the substrate's.", "work_of_separation_J_per_m2": "The energy to part the interface into two relaxed slabs, with the film still strained.", "shortest_distance_across_A": "The shortest distance between an atom of the substrate and one of the film.", "interface_dipole_eV": "How far joining raises the film's levels against the substrate's, from where a common vacuum level puts them.", "standard_errors": "Rough allowances for tied endings or joined cells, a field in a slab, charge in r²SCAN's bands or a semimetal's gap on the k-mesh. They aren't statistical, and leave out the method's own error."}, "search": ["the learned potential PET-MAD, with D3's dispersion, relaxed 64 placings of 2 pairs of endings, and has a work of separation of 1.46 J/m² for this one, against its own bare slabs", "Bi₁₂GeO₂₀ ends, before relaxing and in one cell of its face, in O₂, Bi₂GeO₄ at 1.0 Å, Bi₂ at 1.2 Å, O₂ at 2.0 Å", "GeO₂ ends, before relaxing and in one cell of its face, in O, GeO at 0.9 Å, GeO₂ at 1.3 Å, GeO at 1.8 Å", "GeO₂ is chiral, and the search may have laid it in either hand"], "other_endings": ["with Bi₁₂GeO₂₀ ending in O₂, Bi₄O₂ at 0.5 Å, O₄ at 1.2 Å, Bi₄O₂ at 1.8 Å, the search's own cells rank 0.01 J/m² behind in the same DFT, and that pair was taken no further", "another pair of endings ties with the first, in this ranking or in the potential's alone, so its values could have come first"], "bonding": "shortest distance across 1.73 Å (Ge–O, the film's atom first); contacts within 1.17 times their covalent radii and 0.7 Å of both atoms' shortest: Ge–O 3.9 per nm² at 1.73–2.05 Å, O–Ge 1.0 per nm² at 2.00 Å, O–Bi 2.9 per nm² at 2.23–2.48 Å", "structure": {"cell_A": [[10.113, 0.0, 0.0], [0.0, 10.113, 0.0], [0.0, 0.0, 53.76]], "symbols": "O O Bi Bi Bi Bi O O O O O O O O Bi Bi Bi Bi O O O O Bi Bi O O Ge O O Bi Bi O O O O Bi Bi Bi Bi O O O O O O O O Bi Bi Bi Bi O O O O Bi Bi O O Ge O O Bi Bi O O O O Bi Bi Bi Bi O O O O O O O O Bi Bi Bi Bi O O O O Bi Bi O O Ge O O Bi Bi O O O O Bi Bi Bi Bi O O O O O O O O Bi Bi Bi Bi O O O O Bi Bi O O Ge O O Bi Bi O O O O Ge O Ge O Ge O O O O Ge O Ge O Ge O O O O Ge O Ge O Ge O O O O Ge O Ge O Ge O O O O Ge O Ge O Ge O O O O Ge O Ge O Ge O O O O Ge O Ge O Ge O O O O Ge O Ge O Ge O O O O Ge O Ge O Ge O O O O Ge O Ge O Ge O O O O Ge O Ge O Ge O O O O Ge O Ge O Ge O O O O Ge O Ge O Ge O O O O Ge O Ge O Ge O O O O Ge O Ge O Ge O O O O Ge O Ge O Ge O O O O Ge O Ge O Ge O O O O Ge O Ge O Ge O O", "substrate_atoms": 132, "positions_from_the_learned_potential_A": [[3.46, 5.05, 6.9], [6.66, 5.07, 6.91], [3.26, 9.84, 7.41], [6.85, 0.26, 7.41], [5.0, 3.39, 7.36], [5.12, 6.71, 7.36], [2.2, 8.01, 7.72], [7.9, 2.1, 7.73], [9.89, 6.39, 7.86], [0.22, 3.73, 7.86], [4.97, 8.84, 8.06], [5.14, 1.27, 8.05], [6.97, 7.02, 8.61], [3.15, 3.09, 8.61], [9.82, 1.91, 8.67], [0.29, 8.21, 8.67], [8.16, 5.16, 8.41], [1.96, 4.95, 8.41], [7.63, 9.94, 9.27], [2.48, 0.17, 9.27], [4.24, 6.19, 9.37], [5.87, 3.92, 9.37], [3.27, 1.91, 10.41], [6.84, 8.2, 10.41], [1.32, 7.56, 10.44], [8.79, 2.55, 10.45], [5.06, 5.06, 10.47], [8.78, 7.54, 10.7], [1.33, 2.57, 10.69], [6.85, 1.76, 10.71], [3.26, 8.35, 10.71], [3.98, 4.14, 11.5], [6.13, 5.97, 11.5], [7.65, 0.16, 11.93], [2.47, 9.96, 11.93], [8.29, 4.9, 12.32], [1.82, 5.21, 12.32], [9.96, 8.34, 12.37], [0.15, 1.77, 12.37], [7.04, 3.08, 12.53], [3.08, 7.04, 12.53], [4.93, 1.35, 13.05], [5.18, 8.76, 13.05], [9.99, 3.71, 13.1], [0.12, 6.4, 13.1], [1.98, 1.98, 13.62], [8.13, 8.13, 13.62], [4.9, 6.83, 13.78], [5.21, 3.29, 13.78], [3.23, 0.15, 13.83], [6.88, 9.96, 13.83], [2.56, 4.93, 14.25], [7.56, 5.18, 14.25], [9.09, 1.02, 14.58], [1.02, 9.09, 14.58], [8.34, 6.88, 15.45], [1.77, 3.23, 15.45], [6.4, 2.5, 15.48], [3.71, 7.61, 15.48], [0.0, 0.0, 15.6], [3.71, 2.5, 15.72], [6.4, 7.61, 15.72], [1.77, 6.88, 15.75], [8.34, 3.23, 15.75], [9.09, 9.09, 16.62], [1.02, 1.02, 16.62], [2.56, 5.18, 16.95], [7.56, 4.93, 16.95], [3.23, 9.96, 17.37], [6.88, 0.15, 17.37], [4.9, 3.29, 17.43], [5.21, 6.83, 17.43], [1.98, 8.13, 17.58], [8.13, 1.98, 17.58], [9.99, 6.4, 18.1], [0.12, 3.71, 18.1], [4.93, 8.76, 18.16], [5.18, 1.35, 18.16], [7.04, 7.04, 18.68], [3.08, 3.08, 18.68], [9.96, 1.77, 18.83], [0.15, 8.34, 18.83], [8.29, 5.21, 18.89], [1.82, 4.9, 18.89], [7.61, 9.99, 19.31], [2.5, 0.12, 19.31], [4.03, 6.08, 19.64], [6.08, 4.03, 19.64], [3.29, 1.82, 20.51], [6.83, 8.29, 20.51], [1.35, 7.56, 20.54], [8.76, 2.56, 20.54], [5.06, 5.06, 20.66], [8.76, 7.56, 20.78], [1.35, 2.56, 20.78], [6.83, 1.82, 20.81], [3.29, 8.29, 20.81], [4.0, 4.04, 21.65], [6.12, 6.04, 21.67], [7.64, 0.19, 22.04], [2.49, 9.9, 22.13], [8.25, 4.89, 22.35], [1.82, 5.19, 22.37], [9.9, 8.44, 22.47], [0.28, 1.75, 22.68], [6.86, 3.28, 22.45], [3.22, 6.82, 22.44], [4.91, 1.38, 23.09], [5.11, 8.78, 23.15], [9.75, 3.62, 23.39], [0.38, 6.6, 23.36], [2.11, 2.08, 23.95], [8.03, 8.02, 23.62], [4.82, 6.86, 23.92], [5.19, 3.31, 23.82], [3.41, 0.06, 24.03], [6.99, 10.07, 24.07], [2.44, 4.97, 24.3], [7.55, 5.12, 24.34], [9.11, 0.8, 24.46], [0.81, 9.01, 24.68], [8.26, 6.91, 25.46], [2.03, 3.27, 25.78], [6.61, 2.34, 25.09], [3.39, 7.88, 25.1], [9.84, 9.89, 25.81], [3.8, 4.52, 26.35], [6.37, 7.63, 26.09], [1.58, 7.05, 25.48], [8.27, 3.36, 25.67], [8.25, 9.23, 26.24], [0.34, 1.25, 26.62], [2.06, 0.36, 46.86], [9.29, 0.47, 46.13], [5.05, 0.58, 44.74], [9.9, 3.53, 45.52], [0.89, 0.22, 45.7], [7.42, 2.59, 44.99], [8.03, 0.94, 45.09], [4.2, 2.04, 44.7], [0.99, 1.25, 44.21], [8.37, 0.65, 43.38], [8.89, 3.91, 42.78], [1.16, 0.63, 42.61], [2.8, 0.06, 42.26], [0.51, 3.58, 42.15], [0.23, 9.42, 41.95], [4.11, 1.05, 41.71], [0.61, 1.95, 41.58], [7.59, 1.23, 40.79], [4.62, 0.8, 40.07], [1.96, 0.63, 39.27], [7.73, 0.74, 39.11], [9.35, 0.15, 38.77], [3.6, 0.38, 38.71], [0.0, 2.76, 38.63], [0.59, 1.14, 38.31], [7.2, 2.1, 38.16], [4.07, 1.38, 37.36], [1.09, 0.95, 36.64], [8.55, 0.78, 35.85], [4.21, 0.9, 35.69], [9.2, 3.67, 35.35], [0.08, 0.53, 35.29], [3.22, 9.66, 35.21], [7.18, 1.3, 34.89], [3.68, 2.26, 34.73], [0.54, 1.53, 33.94], [7.68, 1.1, 33.22], [4.98, 0.9, 32.34], [0.73, 1.04, 32.27], [2.33, 0.48, 31.84], [10.02, 4.03, 31.9], [9.83, 9.79, 31.88], [3.67, 1.46, 31.32], [0.15, 2.39, 31.31], [6.99, 1.69, 30.52], [4.22, 1.36, 29.64], [1.66, 1.07, 29.11], [7.31, 1.15, 28.9], [8.97, 0.57, 28.91], [3.21, 0.9, 28.26], [9.89, 3.26, 28.37], [0.19, 1.54, 28.36], [3.5, 9.34, 27.84], [3.31, 1.73, 26.74], [5.43, 3.73, 46.86], [2.55, 3.84, 46.13], [8.42, 3.95, 44.74], [3.16, 6.9, 45.52], [4.26, 3.59, 45.7], [0.67, 5.96, 44.99], [1.29, 4.31, 45.09], [7.57, 5.42, 44.7], [4.36, 4.62, 44.21], [1.63, 4.02, 43.38], [2.15, 7.28, 42.78], [4.53, 4.0, 42.61], [6.18, 3.43, 42.26], [3.88, 6.95, 42.15], [3.6, 2.68, 41.95], [7.48, 4.42, 41.71], [3.98, 5.32, 41.58], [0.85, 4.6, 40.79], [7.99, 4.17, 40.07], [5.33, 4.0, 39.27], [0.99, 4.12, 39.11], [2.61, 3.52, 38.77], [6.97, 3.75, 38.71], [3.37, 6.13, 38.63], [3.96, 4.52, 38.31], [0.46, 5.48, 38.16], [7.44, 4.75, 37.36], [4.46, 4.32, 36.64], [1.81, 4.15, 35.85], [7.58, 4.27, 35.69], [2.45, 7.04, 35.35], [3.45, 3.9, 35.29], [6.59, 2.91, 35.21], [0.44, 4.67, 34.89], [7.05, 5.63, 34.73], [3.91, 4.9, 33.94], [0.94, 4.47, 33.22], [8.39, 4.28, 32.45], [4.07, 4.41, 32.26], [5.68, 3.83, 31.88], [3.3, 7.41, 31.87], [3.09, 3.06, 31.75], [7.05, 4.83, 31.48], [3.55, 5.77, 31.3], [0.42, 5.08, 30.6], [7.68, 4.69, 29.84], [5.12, 4.52, 28.92], [0.72, 4.63, 28.97], [2.34, 4.05, 28.66], [6.78, 4.28, 28.41], [3.13, 6.63, 28.2], [3.71, 4.97, 28.01], [7.13, 2.59, 27.93], [7.33, 4.96, 26.92], [8.8, 7.1, 46.86], [5.92, 7.21, 46.13], [1.68, 7.32, 44.74], [6.53, 0.16, 45.52], [7.64, 6.96, 45.7], [4.04, 9.33, 44.99], [4.66, 7.68, 45.09], [0.83, 8.79, 44.7], [7.73, 8.0, 44.21], [5.0, 7.39, 43.38], [5.52, 0.54, 42.78], [7.9, 7.37, 42.61], [9.55, 6.8, 42.26], [7.25, 0.21, 42.15], [6.97, 6.05, 41.95], [0.74, 7.79, 41.71], [7.35, 8.7, 41.58], [4.22, 7.97, 40.79], [1.25, 7.54, 40.07], [8.7, 7.37, 39.27], [4.36, 7.49, 39.11], [5.98, 6.89, 38.77], [0.23, 7.12, 38.71], [6.74, 9.51, 38.63], [7.34, 7.89, 38.31], [3.83, 8.85, 38.16], [0.69, 8.12, 37.36], [7.84, 7.69, 36.64], [5.18, 7.52, 35.85], [0.84, 7.64, 35.69], [5.83, 0.3, 35.35], [6.82, 7.27, 35.29], [9.96, 6.29, 35.21], [3.81, 8.04, 34.89], [0.31, 9.0, 34.73], [7.29, 8.27, 33.94], [4.31, 7.84, 33.22], [1.66, 7.64, 32.44], [7.42, 7.79, 32.27], [9.02, 7.19, 31.89], [6.64, 0.66, 31.89], [6.43, 6.43, 31.82], [0.28, 8.18, 31.53], [6.93, 9.15, 31.3], [3.67, 8.43, 30.5], [0.73, 8.04, 29.84], [8.23, 7.67, 28.5], [4.03, 8.01, 28.84], [5.68, 7.54, 28.67], [9.97, 7.66, 28.41], [6.36, 10.06, 28.09], [6.86, 8.41, 27.65], [0.25, 5.97, 27.94], [0.56, 8.6, 27.12]], "relaxed_positions_A": [[3.46, 5.05, 6.9], [6.66, 5.07, 6.91], [3.26, 9.84, 7.41], [6.85, 0.26, 7.41], [5.0, 3.39, 7.36], [5.12, 6.71, 7.36], [2.2, 8.01, 7.72], [7.9, 2.1, 7.73], [9.89, 6.39, 7.86], [0.22, 3.73, 7.86], [4.97, 8.84, 8.06], [5.14, 1.27, 8.05], [6.97, 7.02, 8.61], [3.15, 3.09, 8.61], [9.82, 1.91, 8.67], [0.29, 8.21, 8.67], [8.16, 5.16, 8.41], [1.96, 4.95, 8.41], [7.63, 9.94, 9.27], [2.48, 0.17, 9.27], [4.24, 6.19, 9.37], [5.87, 3.92, 9.37], [3.27, 1.91, 10.41], [6.84, 8.2, 10.41], [1.32, 7.56, 10.44], [8.79, 2.55, 10.45], [5.06, 5.06, 10.47], [8.78, 7.54, 10.7], [1.33, 2.57, 10.69], [6.85, 1.76, 10.71], [3.26, 8.35, 10.71], [3.98, 4.14, 11.5], [6.13, 5.97, 11.5], [7.65, 0.16, 11.93], [2.47, 9.96, 11.93], [8.29, 4.9, 12.32], [1.82, 5.21, 12.32], [9.96, 8.34, 12.37], [0.15, 1.77, 12.37], [7.04, 3.08, 12.53], [3.08, 7.04, 12.53], [4.93, 1.35, 13.05], [5.18, 8.76, 13.05], [9.99, 3.71, 13.1], [0.12, 6.4, 13.1], [1.98, 1.98, 13.62], [8.13, 8.13, 13.62], [4.9, 6.83, 13.78], [5.21, 3.29, 13.78], [3.23, 0.15, 13.83], [6.88, 9.96, 13.83], [2.56, 4.93, 14.25], [7.56, 5.18, 14.25], [9.09, 1.02, 14.58], [1.02, 9.09, 14.58], [8.34, 6.88, 15.45], [1.77, 3.23, 15.45], [6.4, 2.5, 15.48], [3.71, 7.61, 15.48], [0.0, 0.0, 15.6], [3.71, 2.5, 15.72], [6.4, 7.61, 15.72], [1.77, 6.88, 15.75], [8.34, 3.23, 15.75], [9.09, 9.09, 16.62], [1.02, 1.02, 16.62], [2.56, 5.18, 16.95], [7.56, 4.93, 16.95], [3.23, 9.96, 17.37], [6.88, 0.15, 17.37], [4.9, 3.29, 17.43], [5.21, 6.83, 17.43], [1.98, 8.13, 17.58], [8.13, 1.98, 17.58], [9.99, 6.4, 18.1], [0.12, 3.71, 18.1], [4.93, 8.76, 18.16], [5.18, 1.35, 18.16], [7.04, 7.04, 18.68], [3.08, 3.08, 18.68], [9.96, 1.77, 18.83], [0.15, 8.34, 18.83], [8.29, 5.21, 18.89], [1.82, 4.9, 18.89], [7.61, 9.99, 19.31], [2.5, 0.12, 19.31], [4.03, 6.08, 19.64], [6.08, 4.03, 19.64], [3.29, 1.82, 20.51], [6.83, 8.29, 20.51], [1.35, 7.56, 20.54], [8.76, 2.56, 20.54], [5.06, 5.06, 20.66], [8.76, 7.56, 20.78], [1.35, 2.56, 20.78], [6.83, 1.82, 20.81], [3.29, 8.29, 20.81], [3.99, 4.06, 21.67], [6.13, 6.04, 21.67], [7.65, 0.22, 22.07], [2.48, 9.9, 22.13], [8.23, 4.89, 22.31], [1.83, 5.2, 22.35], [9.9, 8.43, 22.46], [0.28, 1.75, 22.66], [6.84, 3.3, 22.44], [3.22, 6.83, 22.45], [4.91, 1.38, 23.09], [5.09, 8.79, 23.14], [9.7, 3.6, 23.39], [0.37, 6.6, 23.35], [2.1, 2.11, 23.94], [8.03, 8.02, 23.61], [4.83, 6.88, 23.93], [5.18, 3.31, 23.81], [3.4, 0.06, 24.02], [6.98, 10.08, 24.07], [2.43, 4.97, 24.29], [7.56, 5.11, 24.31], [9.09, 0.82, 24.5], [0.79, 9.0, 24.68], [8.25, 6.87, 25.42], [2.04, 3.3, 25.75], [6.64, 2.33, 25.05], [3.41, 7.88, 25.12], [9.84, 9.88, 25.83], [3.81, 4.56, 26.33], [6.39, 7.61, 26.07], [1.58, 7.06, 25.47], [8.32, 3.32, 25.59], [8.24, 9.24, 26.29], [0.36, 1.24, 26.64], [2.07, 0.36, 46.82], [9.3, 0.47, 46.1], [5.06, 0.58, 44.71], [9.91, 3.53, 45.49], [0.9, 0.22, 45.67], [7.43, 2.59, 44.96], [8.04, 0.94, 45.06], [4.21, 2.05, 44.66], [1.0, 1.25, 44.17], [8.38, 0.65, 43.35], [8.9, 3.91, 42.75], [1.17, 0.63, 42.58], [2.82, 0.06, 42.23], [0.52, 3.58, 42.12], [0.24, 9.42, 41.92], [4.12, 1.05, 41.67], [0.62, 1.95, 41.55], [7.6, 1.23, 40.75], [4.63, 0.8, 40.04], [1.97, 0.63, 39.24], [7.74, 0.75, 39.08], [9.36, 0.15, 38.74], [3.61, 0.38, 38.68], [0.01, 2.76, 38.6], [0.6, 1.15, 38.28], [7.21, 2.11, 38.13], [4.08, 1.38, 37.33], [1.1, 0.95, 36.61], [8.56, 0.78, 35.81], [4.22, 0.9, 35.65], [9.21, 3.67, 35.31], [0.09, 0.53, 35.26], [3.23, 9.66, 35.18], [7.19, 1.3, 34.86], [3.69, 2.26, 34.7], [0.55, 1.53, 33.91], [7.7, 1.1, 33.19], [4.99, 0.9, 32.33], [0.74, 1.04, 32.24], [2.34, 0.47, 31.84], [10.03, 4.03, 31.87], [9.84, 9.79, 31.86], [3.68, 1.46, 31.3], [0.16, 2.4, 31.28], [7.01, 1.7, 30.51], [4.24, 1.36, 29.63], [1.68, 1.09, 29.11], [7.31, 1.16, 28.88], [8.98, 0.59, 28.91], [3.23, 0.93, 28.24], [9.91, 3.27, 28.37], [0.2, 1.55, 28.36], [3.5, 9.36, 27.83], [3.34, 1.78, 26.74], [5.44, 3.73, 46.82], [2.56, 3.84, 46.1], [8.43, 3.95, 44.71], [3.17, 6.9, 45.49], [4.28, 3.59, 45.67], [0.68, 5.96, 44.96], [1.3, 4.31, 45.06], [7.58, 5.42, 44.66], [4.37, 4.63, 44.17], [1.64, 4.02, 43.35], [2.16, 7.28, 42.75], [4.54, 4.0, 42.58], [6.19, 3.43, 42.23], [3.89, 6.96, 42.12], [3.61, 2.68, 41.92], [7.49, 4.42, 41.67], [3.99, 5.33, 41.55], [0.86, 4.6, 40.75], [8.0, 4.17, 40.04], [5.34, 4.0, 39.24], [1.0, 4.12, 39.08], [2.62, 3.52, 38.74], [6.98, 3.75, 38.68], [3.38, 6.14, 38.6], [3.97, 4.52, 38.28], [0.47, 5.48, 38.13], [7.45, 4.75, 37.33], [4.48, 4.32, 36.61], [1.82, 4.15, 35.81], [7.59, 4.27, 35.65], [2.47, 7.05, 35.31], [3.46, 3.9, 35.26], [6.6, 2.92, 35.18], [0.45, 4.67, 34.86], [7.06, 5.63, 34.7], [3.92, 4.9, 33.91], [0.95, 4.47, 33.19], [8.4, 4.27, 32.42], [4.08, 4.41, 32.23], [5.69, 3.83, 31.87], [3.31, 7.42, 31.83], [3.1, 3.06, 31.73], [7.05, 4.82, 31.44], [3.56, 5.78, 31.28], [0.44, 5.1, 30.59], [7.7, 4.68, 29.82], [5.16, 4.54, 28.89], [0.74, 4.64, 28.94], [2.37, 4.07, 28.66], [6.81, 4.3, 28.36], [3.14, 6.64, 28.21], [3.73, 4.99, 28.0], [7.14, 2.6, 27.91], [7.4, 4.96, 26.89], [8.81, 7.1, 46.82], [5.93, 7.21, 46.1], [1.69, 7.32, 44.71], [6.54, 0.16, 45.49], [7.65, 6.96, 45.67], [4.06, 9.33, 44.96], [4.67, 7.68, 45.06], [0.84, 8.79, 44.66], [7.74, 8.0, 44.17], [5.01, 7.39, 43.35], [5.53, 0.54, 42.75], [7.91, 7.37, 42.58], [9.56, 6.8, 42.23], [7.26, 0.21, 42.12], [6.98, 6.05, 41.92], [0.75, 7.79, 41.67], [7.37, 8.7, 41.55], [4.23, 7.97, 40.75], [1.26, 7.54, 40.04], [8.71, 7.37, 39.24], [4.37, 7.49, 39.08], [5.99, 6.89, 38.74], [0.24, 7.12, 38.68], [6.75, 9.51, 38.6], [7.35, 7.89, 38.28], [3.84, 8.85, 38.13], [0.7, 8.12, 37.33], [7.85, 7.69, 36.61], [5.19, 7.52, 35.81], [0.85, 7.64, 35.65], [5.84, 0.3, 35.31], [6.83, 7.27, 35.26], [9.97, 6.29, 35.18], [3.82, 8.04, 34.86], [0.32, 9.0, 34.7], [7.3, 8.27, 33.91], [4.32, 7.84, 33.19], [1.68, 7.64, 32.42], [7.42, 7.78, 32.23], [9.03, 7.19, 31.89], [6.65, 0.67, 31.86], [6.44, 6.42, 31.8], [0.3, 8.18, 31.51], [6.94, 9.16, 31.28], [3.71, 8.45, 30.48], [0.76, 8.04, 29.83], [8.24, 7.67, 28.52], [4.06, 8.03, 28.81], [5.7, 7.56, 28.63], [9.97, 7.67, 28.4], [6.36, 10.06, 28.1], [6.91, 8.44, 27.61], [0.27, 5.98, 27.92], [0.56, 8.61, 27.12]], "largest_force_eV_per_A": 0.04}, "notes_on_the_results": {"warnings": ["Alone, the slab of GeO₂ has states deep in its gap, as a face that isn't fully reconstructed does. Its bare levels, the dipole and the work may therefore be far from a real surface's, and so may the line-up where the crystals hardly bond.", "The joined cell has rearranged, moving an atom of O in Bi₁₂GeO₂₀ by 2.1 Å, and another search could end elsewhere.", "Alone, the slab of GeO₂ has rearranged, moving an atom of O by 2.0 Å. Its bare levels are that slab's, and the work is measured against it.", "The joined cell is the search's own, and wasn't started again from the lower bare film, so it may not be the lowest. A lower one would have a higher work, and could have another line-up and dipole.", "The comparison with measurements had each search's own bare slabs and joined cell, so it doesn't test a work that is found this way.", "The comparison with measurements had no search of the whole zone, and took every spin–orbit shift from r²SCAN, so it doesn't test how the edges of Bi₁₂GeO₂₀ are found here."]}, "run_times": ["structure search with the learned potential PET-MAD and D3 (294 atoms): 2,467 s on 16 vCPUs (AMD EPYC).", "r²SCAN+rVV10 potentials and edges of a bulk crystal in our DFT code, 2 runs (9 to 33 atoms): 4 to 10 s each on 16 vCPUs (AMD EPYC).", "HSE06 band edges of a bulk crystal in our DFT code (33 atoms): 19 s on 60 vCPUs (AMD EPYC).", "HSE06 band edges of a bulk crystal in our DFT code (9 atoms): 9 s on 16 vCPUs (AMD EPYC).", "r²SCAN+rVV10 relaxation of a slab in our DFT code, 5 runs (132 to 294 atoms): 106 to 1,818 s each on 16 vCPUs (AMD EPYC, Intel Xeon).", "r²SCAN+rVV10 single point of a slab in our DFT code, 5 runs (132 to 294 atoms): 79 to 1,051 s each on 16 vCPUs (AMD EPYC, Intel Xeon).", "r²SCAN+rVV10 relaxation of the film that starts from the table's slab in our DFT code (162 atoms): 207 s on 16 vCPUs (Intel Xeon).", "r²SCAN+rVV10 single point of the film that starts from the table's slab in our DFT code (162 atoms): 101 s on 16 vCPUs (Intel Xeon).", "HSE06 band edges of Bi₁₂GeO₂₀, at listed points and over the zone, in our DFT code (33 atoms): 41 s on 16 vCPUs (AMD EPYC).", "HSE06 band edges of Bi₁₂GeO₂₀ over the zone, without and with spin–orbit coupling, each started from r²SCAN, in our DFT code (33 atoms): 782 s on 16 vCPUs (Intel Xeon).", "HSE06 band edges of GeO₂, at listed points and over the zone, in our DFT code (9 atoms): 12 s on 16 vCPUs (Intel Xeon)."]}